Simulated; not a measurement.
{"formula": "SrAu10In2", "space_group": "Fmmm", "property": "Bader charges", "method": {"name": "r²SCAN, with Bader's analysis of the density", "program": "our DFT code", "known_error": "In our tests on over 100 crystals, our DFT code's and VASP's mean charges of an element differed by 0.01 e in the median, and by about 0.3 e at most, in perchlorates, where our DFT code's match a calculation with all the electrons."}, "notes": ["Sites are numbered by element in the order of the structure's list, and are given only where an element's atoms differ by 0.05 e or more.", "A Bader charge is not an oxidation state: in a salt it's usually smaller, and in an alloy it also counts how the atoms share the space.", "Our own script averages the atoms' charges, and gives any maximum of the density on a bond between two like atoms of a non-metal or metalloid to those atoms.", "Electrons between the atoms, as in an electride, count as an atom's unless the density has a maximum there.", "The values leave out spin–orbit coupling."], "values": {"mean_charges_e": {"Sr": 1.5, "Au": -0.3, "In": 0.76}, "charges_of_unlike_sites_e": {"Au1": -0.15, "Au2": -0.33, "Au3": -0.35}, "mean_basin_volumes_Å3": {"Sr": 18.2, "Au": 21.2, "In": 16.2}}, "structure": {"cell": {"a": 5.879, "b": 12.657, "c": 14.123}, "sites": [["Sr", "4a", 0, 0, 0], ["Au", "8e", 0.25, 0.25, 0], ["Au", "16m", 0, 0.1092, 0.3918], ["Au", "16m", 0, 0.1732, 0.1681], ["In", "8d", 0.25, 0, 0.25]], "relaxed_in": "r²SCAN", "starting_structure": "a guess, made by putting other elements into a known structure and scaling its cell"}, "ground_state": {"method": "r²SCAN", "program": "our DFT code", "energy_above_hull_meV_per_atom": 62, "magnetic_order": "none"}, "run_times": {"this_property": ["Our DFT code, r²SCAN single point with Bader charges (13 atoms, 320 k-points): 32 s on 16 vCPUs (Intel Xeon)."]}}